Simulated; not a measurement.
{"series": "The size of an interstitial As in crystals with a gap, at the charge -1", "what_changes": "the host", "about": "These values are gathered from the members' own records, and the series may have further members that aren't given here. A pair of members is compared in the methods that have both. The methods disagree on it if two put it in opposite orders, each by more than any stated margin, and it's otherwise too close to tell if one is within that margin. Signs are counted likewise. A percentage is null where the mean size is within the margin. Agreement between methods doesn't show that they're right.", "quantities": [{"quantity": "the relaxation volume with the Fermi level tied to the valence band's edge, in Å³", "methods_and_checks": ["Plane-wave PAW DFT, from supercells' stresses, with each method on its own lattice. Against measurements, and as a share of their mean size, HSE06 missed the volumes of 12 dopants in Si, Ge, GaAs and diamond by 20% on average, the pressure shifts of 16 levels in Si, Ge, GaAs and InP by 19%, and the traceless dipoles of 6 defects in Si and diamond by 26%, with every clear sign right. Most of those levels' shifts are largely the band's own. No other host was checked, and so no oxide or nitride."], "members": [{"member": "silicon", "HSE06": 18.0, "DD-r²SCAN": 18.4, "r²SCAN": 18.3}, {"member": "zinc-blende GaAs", "HSE06": 27.6, "DD-r²SCAN": 28.4, "r²SCAN": 28.7}], "agreement": {"margin": 0.7, "all methods": {"on_each_member's_sign": {"agree": 2, "disagree": 0}, "on_each_pair's_order": {"agree": 1, "disagree": 0}}, "DD-r²SCAN against HSE06": {"on_each_member's_sign": {"agree": 2, "disagree": 0}, "on_each_pair's_order": {"agree": 1, "disagree": 0}, "mean_difference": 0.6, "mean_absolute_difference_as_percent_of_the_mean_size": 2.6, "mean_absolute_difference_in_changes_between_members_as_percent_of_their_mean_size": 4.2}, "r²SCAN against HSE06": {"on_each_member's_sign": {"agree": 2, "disagree": 0}, "on_each_pair's_order": {"agree": 1, "disagree": 0}, "mean_difference": 0.7, "mean_absolute_difference_as_percent_of_the_mean_size": 3.1, "mean_absolute_difference_in_changes_between_members_as_percent_of_their_mean_size": 8.3}}}]}